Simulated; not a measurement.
{"series": "Defects on a site of Al in zinc-blende AlAs, at the charge -2", "what_changes": "the guest", "about": "These values are gathered from the members' own records, and the series may have further members that aren't given here. A pair of members is compared in the methods that have both. The methods disagree on it if two put it in opposite orders, each by more than any stated margin, and it's otherwise too close to tell if one is within that margin. Signs are counted likewise. A percentage is null where the mean size is within the margin. Agreement between methods doesn't show that they're right.", "quantities": [{"quantity": "the relaxation volume with the Fermi level tied to the valence band's edge, in Å³", "methods_and_checks": ["Plane-wave PAW DFT, from supercells' stresses, with each method on its own lattice. Against measurements, and as a share of their mean size, HSE06 missed the volumes of 12 dopants in Si, Ge, GaAs and diamond by 20% on average, the pressure shifts of 16 levels in Si, Ge, GaAs and InP by 19%, and the traceless dipoles of 6 defects in Si and diamond by 26%, with every clear sign right. Most of those levels' shifts are largely the band's own. No other host was checked, and so no oxide or nitride."], "members": [{"member": "Cu on a site of Al", "HSE06": -1.2, "DD-r²SCAN": -1.6, "r²SCAN": -2.3}, {"member": "Ni on a site of Al", "HSE06": -1.5, "DD-r²SCAN": -2.0, "r²SCAN": -3.4}], "agreement": {"margin": 0.7, "all methods": {"on_each_member's_sign": {"agree": 2, "disagree": 0}, "on_each_pair's_order": {"agree": 0, "disagree": 0, "too_close_to_tell": 1}}, "DD-r²SCAN against HSE06": {"on_each_member's_sign": {"agree": 2, "disagree": 0}, "on_each_pair's_order": {"agree": 0, "disagree": 0, "too_close_to_tell": 1}, "mean_difference": -0.45, "mean_absolute_difference_as_percent_of_the_mean_size": 33.3, "mean_absolute_difference_in_changes_between_members_as_percent_of_their_mean_size": null}, "r²SCAN against HSE06": {"on_each_member's_sign": {"agree": 2, "disagree": 0}, "on_each_pair's_order": {"agree": 0, "disagree": 0, "too_close_to_tell": 1}, "mean_difference": -1.5, "mean_absolute_difference_as_percent_of_the_mean_size": 111.1, "mean_absolute_difference_in_changes_between_members_as_percent_of_their_mean_size": null}}}]}